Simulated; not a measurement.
{"formula": "V9Se8", "space_group": "P1", "property": "altermagnetism and spin splitting", "method": {"name": "r²SCAN", "program": "dft", "known_error": "Its classing of a given order agreed with a second analysis for all 137 antiferromagnets in our tests, so it is as sure as the calculated order and structure."}, "notes": ["In the calculated order, spins are opposed in all of the V4–V9 pairs at 2.55 Å and in all of the V4–V8 pairs at 2.61 Å. An element's sites are numbered as they come in the structure. The real crystal's pattern can be another.", "The remaining notes are on the crystal's structure and ground state.", "r²SCAN can choose the wrong magnetic order, or give one to a crystal that really has none."], "caution": "The crystal's structure or ground state is in some doubt; see the notes after the results.", "values": {"is_altermagnet": false, "largest_spin_moment_within_a_sphere_μB": 1.94}, "structure": {"cell": {"a": 6.75, "b": 6.986, "c": 7.318, "alpha": 74.93, "beta": 74.44, "gamma": 88.69}, "sites": [["V", "1a", 0, 0, 0], ["V", "1a", 0.0105, 0.9862, 0.5021], ["V", "1a", 0.178, 0.3723, 0.862], ["V", "1a", 0.2243, 0.3824, 0.3466], ["V", "1a", 0.6702, 0.2269, 0.0262], ["V", "1a", 0.8502, 0.6155, 0.3878], ["V", "1a", 0.8457, 0.6028, 0.8821], ["V", "1a", 0.919, 0.2952, 0.6656], ["V", "1a", 0.9276, 0.3014, 0.2197], ["Se", "1a", 0.136, 0.6364, 0.5542], ["Se", "1a", 0.1389, 0.6446, 0.0562], ["Se", "1a", 0.2633, 0.1175, 0.6501], ["Se", "1a", 0.2693, 0.1106, 0.1577], ["Se", "1a", 0.5895, 0.4897, 0.7298], ["Se", "1a", 0.6051, 0.4985, 0.2244], ["Se", "1a", 0.7232, 0.9568, 0.829], ["Se", "1a", 0.7243, 0.9672, 0.3355]], "relaxed_in": "r²SCAN", "starting_structure": "a guess, made by putting other elements into another crystal's structure, and relaxing or resizing it with learned potentials"}, "ground_state": {"method": "r²SCAN", "program": "dft", "energy_above_hull_meV_per_atom": 97, "magnetic_order": "antiferromagnetic"}, "notes_on_the_results": {"notes": ["It isn't an altermagnet, since a translation takes one spin's atoms to the other's, which makes the two spins' bands the same at every k-point. None of the orders that were searched is one.", "The remaining notes are on the crystal's structure and ground state.", "Without a U, the gap in r²SCAN of a compound with moments on an open d shell can be several times too narrow."]}}